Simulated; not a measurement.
{"film": "amorphous In–Y oxide (In:Y = 5:1)", "defect": "an oxygen vacancy", "series": "Oxygen vacancies in amorphous In–Y oxide (In:Y = 5:1), from site to site", "method": "Plane-wave PAW DFT in our DFT code, at the one k-point (¼, ¼, ¼) and at the film's own fixed lattice. r²SCAN found the structures, with the middle of a smooth cutoff at 330 eV in the searches and then at 540 eV. HSE06, DD-PBE0 and HISS are single points at those structures, at 510 eV. DD-PBE0 has 1/ε∞ = 0.248 of exact exchange, by the film's calculated ε∞, and HISS is a double range-separated hybrid. An even number of electrons was relaxed without spin, and then tested for a lower magnetic state in r²SCAN, but in the hybrids only at saddles with a narrow gap. \"HSE06, relaxed\" is no single point, but has each structure converged again in HSE06. At each charge DFT relaxed starting structures about the site, and for a full shell that stayed there a learned potential proposed more. The lowest form at the site was taken, which needn't be the lowest in the cell. Where hops were searched, it then settled, step by step, into any lower minimum that it reaches with its electrons kept, either over less than 0.2 eV or, if that minimum is no hop away, by a way no higher than its lowest hop. Values are for the settled form unless they say otherwise. A vacancy lies at that O site of the perfect film which is left over when all O are matched to those by the least movement, so it can move while trapped electrons stay on some of the same metals. An ionised one often settles at another site, and its main level then includes that move. Annealing, which wasn't done, would let an ionised one find lower sites and the glass close up further about it, and so raise its levels. Where no other start held two electrons, some moved metals or an O by 1 to 3 Å to make room for them, and how fast such a form arises is unknown. A hop moves an O or H by over 1.5 Å to another site, or changes what an H is bonded to. It keeps any trapped electrons at every minimum and saddle on its way, and in r²SCAN has a barrier back of at least 0.15 eV. Its barrier is r²SCAN's highest saddle over the start, with no zero-point energy or correction for images. Where it has several, those within 0.1 eV of that one were tested too, and some lower ones, as where its prefactor is large. Its rate adds the waiting time over any of them that lengthens the wait by a quarter or more in some method. An untested one may still be the slowest. A rate is along that one way, and counts no time in any minimum but the start. A hop's end may fall further. A single hop may be undone, so these aren't the activation energies of diffusion. Climbing-image nudged elastic bands (NEBs) ran towards the likeliest neighbouring minima. A saddle was sought at each hump, and any that converged was relaxed down both sides, until saddles, or NEBs with no hump, joined the two ends, or a few rounds had run. The lowest hops found are given, with each sort of end in turn. Rates are from harmonic transition-state theory with quantum modes and no thermal expansion, times Skodje and Truhlar's tunnelling factor for a parabolic barrier. A prefactor is one saddle's rate divided by exp(−barrier/kT), so it includes the zero-point energy, which the barrier leaves out. Every method's rate has r²SCAN's prefactor, in which any other mode within 15 cm⁻¹ of zero counts as 15. The modes are the whole cell's, at the lower cutoff. Structures and charges are r²SCAN's. A metal counts as bonded to O and to H within 2.65 and 2.45 Å for In and 2.95 and 2.7 Å for Y. A bond to O is broken or made if it passes that by 0.15 Å on both sides. Coordinates are in Å from the O, the vacant site, the H or the middle of two H.", "film's_making": "The film is modelled by 6 cubic and periodic cells of 150 atoms, with no surface and no hydrogen of their own. They're fully oxidised (In at +3, Y at +3), so no cation dopes them, and they have no carriers. A learned potential cooled each from a melt, at 30 K/ps from 1,900 to 700 K, at no pressure. Its cations began mixed at random, and cells so small can't show whether they would separate. 2 more of this film's cells were dropped for beginning to crystallise. r²SCAN relaxed the cells to zero pressure, though a cube keeps a shear stress, mostly of 1 to 2 GPa, and aged them: it put a vacancy (neutral, and +2) or a proton at each O, or a hydride beside each metal atom, relaxed, undid that and relaxed again, and kept forms that were over 0.04 eV lower with no O–O or metal–metal bond. A wider search can still find lower ones. A sputtered or ALD film isn't made so, and its structure may differ.", "known_errors": "A random sample of defects was repeated, across some tens of amorphous oxides of In or Sn with various other cations. At the same structures, 55 r²SCAN barriers differed in VASP by 0.04 eV (root mean square; 5% of their mean). Against the RPA at the same structures, 227 barriers differed by 14% of their mean in r²SCAN, 8% in HSE06, 7% in DD-PBE0 and 18% in HISS (root mean squares). On average r²SCAN's were 7% lower, and HISS's 7% higher. The following tests are of the same methods in amorphous In–Ga–Zn oxides, and not in this film. At 34 sites r²SCAN's search was repeated with twice the effort and another seed. Of their 50 lowest barriers, 37 stayed within 0.05 eV. The rest moved by a median of 24%, and three several-fold, mostly as the defect began in another form. At the full cutoff and with opposite finite differences, 12 hops' r²SCAN prefactors moved by 0.08 of a decade (root mean square; 20%), but the harmonic approximation itself wasn't tested. Converged again in cells eight times as large, in r²SCAN at the lower cutoff, 61 barriers moved by 0.10 eV (root mean square; 12% of their mean), and most where the defect rearranges the film widely. Nine more had saddles whose filled level lay over r²SCAN's conduction edge or within 0.3 eV of it, and at least four of those ionised. Even with their electrons kept at the defect, the nine fell by 25% on average (17% in HSE06 at those structures), and two by over 75%. ", "lab_check": "Nothing that this method gives for defects in this film has been checked against measurements. Against six measured amorphous oxides with Sn or Mg, HSE06's gaps were on average 31% too narrow, and HISS's and DD-PBE0's 12 and 15% off (root mean squares). What follows is of the same method in oxides of In, Ga and Zn alone. We found no measured barrier or rate that is known to be this defect's, so these values are unchecked. Models of films' anneals and transistors' drift that were built on like calculations have missed their tests against measurements.", "cell": {"atoms": "In50 Y10 O90", "side_Å": 12.6, "film's_density_g/cm³": 6.63}, "site": "cell 6, site 79 (In3Y), an O that was chosen at random, apart from its cell's others", "charges": [{"charge": "+2", "start": {"vacant_O_site_in_the_perfect_film,_which_isn't_the_chosen_one": {"its_metals_(and_how_many_O_each_has)": "In at 2.08 Å (6 O), In at 2.09 Å (5 O), Y at 2.35 Å (7 O), In at 2.48 Å (6 O)", "Bader_charge_e": -1.29, "electron's_potential_energy_over_the_mean_at_O_eV": 0.11}}, "search": "24 relaxations at neighbouring places, 38 NEBs and 41 saddles", "hops": [{"hop": "the vacancy moves", "saddles_on_the_way": 1, "film's_change": {"furthest_move": "O by 2.55 Å", "move_over_0.5_Å": "8 O and 3 In", "bonds_broken": "8 In–O and 2 Y–O", "bonds_made": "11 In–O and 3 Y–O"}, "saddle": {"its_unstable_mode_moves_most": "O", "moving_O's_metals": "In at 2.15 Å (6 O), In at 2.18 Å (6 O), In at 2.22 Å (5 O), In at 2.55 Å (6 O)", "atoms_within_3.5_Å_of_the_moving_O_xyz": "O 0.00 0.00 0.00; In -0.82 1.10 -1.65; In 2.11 -0.08 -0.53; In -1.29 -1.09 1.44; In -0.45 -2.05 -1.45; O -0.06 -2.60 0.67; O 0.42 2.61 -0.64; O -1.06 0.79 2.48; O -2.17 -0.62 -1.78; O 1.28 0.84 -2.47; Y 0.21 2.51 1.56; O 1.72 -1.81 -1.69; O 2.66 -1.34 1.11; In 1.68 -0.76 2.78", "imaginary_wavenumber_cm⁻¹": 94}, "end": {"metals_about_the_emptied_site": "In3"}, "end_over_the_start_eV": {"r²SCAN": 0.05, "HSE06": 0.17, "DD-PBE0": 0.17, "HISS": 0.32, "HSE06, relaxed": 0.17}, "barrier_eV": {"r²SCAN": 0.53, "HSE06": 0.69, "DD-PBE0": 0.68, "HISS": 0.88, "HSE06, relaxed": 0.7}, "barrier's_range_across_methods": {"eV": 0.35, "percent_of_their_mean": 50}, "zero-point_change_eV": -0.06, "rates": {"100 °C": {"prefactor_THz": 88.0, "log10_of_the_rate_per_second": {"r²SCAN": 6.7, "HSE06": 4.6, "DD-PBE0": 4.7, "HISS": 2.0, "HSE06, relaxed": 4.5}, "range_in_decades": 4.8}, "250 °C": {"prefactor_THz": 73.0, "log10_of_the_rate_per_second": {"r²SCAN": 8.7, "HSE06": 7.2, "DD-PBE0": 7.3, "HISS": 5.3, "HSE06, relaxed": 7.1}, "range_in_decades": 3.4}, "400 °C": {"prefactor_THz": 68.0, "log10_of_the_rate_per_second": {"r²SCAN": 9.8, "HSE06": 8.7, "DD-PBE0": 8.7, "HISS": 7.2, "HSE06, relaxed": 8.6}, "range_in_decades": 2.6}}}, {"hop": "the vacancy moves", "saddles_on_the_way": 1, "film's_change": {"furthest_move": "O by 2.15 Å", "move_over_0.5_Å": "4 O", "bonds_broken": "5 In–O and 1 Y–O", "bonds_made": "4 In–O and 2 Y–O"}, "saddle": {"its_unstable_mode_moves_most": "O", "moving_O's_metals": "In at 2.05 Å (6 O), In at 2.13 Å (6 O), Y at 2.36 Å (7 O)", "atoms_within_3.5_Å_of_the_moving_O_xyz": "O 0.00 0.00 0.00; In -0.10 -1.60 -1.29; In 1.31 1.22 1.14; Y -1.82 1.28 0.80; O -1.69 1.31 -1.45; O -0.38 0.50 2.53; In -0.65 -1.69 1.93; O 0.35 -2.78 0.48; In 0.33 1.54 -2.38; O 1.78 2.35 -0.67; O 2.09 -1.75 -1.38; O -0.33 2.89 1.08; O 2.68 -0.41 1.56; O -2.74 -0.86 1.31; O -0.70 -0.63 -3.09", "imaginary_wavenumber_cm⁻¹": 128}, "end": {"metals_about_the_emptied_site": "In2Y"}, "end_over_the_start_eV": {"r²SCAN": 0.3, "HSE06": 0.38, "DD-PBE0": 0.38, "HISS": 0.46, "HSE06, relaxed": 0.35}, "barrier_eV": {"r²SCAN": 0.73, "HSE06": 0.85, "DD-PBE0": 0.85, "HISS": 0.99}, "barrier's_range_across_methods": {"eV": 0.26, "percent_of_their_mean": 31}, "zero-point_change_eV": -0.05, "rates": {"100 °C": {"prefactor_THz": 31.0, "log10_of_the_rate_per_second": {"r²SCAN": 3.6, "HSE06": 2.0, "DD-PBE0": 2.1, "HISS": 0.1}, "range_in_decades": 3.5}, "250 °C": {"prefactor_THz": 26.0, "log10_of_the_rate_per_second": {"r²SCAN": 6.4, "HSE06": 5.2, "DD-PBE0": 5.3, "HISS": 3.9}, "range_in_decades": 2.5}, "400 °C": {"prefactor_THz": 25.0, "log10_of_the_rate_per_second": {"r²SCAN": 7.9, "HSE06": 7.0, "DD-PBE0": 7.1, "HISS": 6.0}, "range_in_decades": 2.0}}, "notes": ["At the saddle, relaxing in HSE06 led to another structure, with a move of 0.5 Å, so that has no value."]}, {"hop": "the vacancy moves", "saddles_on_the_way": 3, "film's_change": {"furthest_move": "O by 1.81 Å", "move_over_0.5_Å": "4 O, 1 Y and 1 In", "bonds_broken": "5 In–O and 2 Y–O", "bonds_made": "4 In–O and 3 Y–O"}, "saddle": {"its_unstable_mode_moves_most": "O", "moving_O's_metals": "In at 1.96 Å (5 O), In at 2.00 Å (5 O), Y at 2.87 Å (7 O)", "atoms_within_3.5_Å_of_the_moving_O_xyz": "O 0.00 0.00 0.00; In -0.72 -1.35 1.23; In 0.28 -0.09 -1.97; O 1.35 1.78 -1.55; O 0.01 1.99 1.86; Y -1.60 2.36 0.34; In 2.79 -1.22 -0.01; In 1.63 2.54 0.50; O -2.90 0.56 0.86; O 2.33 -0.67 -1.98; O 2.89 0.81 0.95; O 1.08 -1.00 2.85; O -1.91 -2.57 -0.39; O -1.46 2.28 -1.87", "imaginary_wavenumber_cm⁻¹": 134}, "end": {"metals_about_the_emptied_site": "In3Y"}, "end_over_the_start_eV": {"r²SCAN": 0.68, "HSE06": 0.71, "DD-PBE0": 0.71, "HISS": 0.78, "HSE06, relaxed": 0.7}, "barrier_eV": {"r²SCAN": 0.84, "HSE06": 0.84, "DD-PBE0": 0.84, "HISS": 0.88, "HSE06, relaxed": 0.82}, "barrier's_range_across_methods": {"eV": 0.06, "percent_of_their_mean": 7}, "zero-point_change_eV": -0.02, "other_saddles_that_slow_it": [{"over_r²SCAN's_highest_eV": {"r²SCAN": -0.1, "HSE06": -0.09, "DD-PBE0": -0.09, "HISS": -0.07}, "imaginary_wavenumber_cm⁻¹": 84, "zero-point_change_eV": -0.01, "prefactor_THz": {"100 °C": 32.0, "250 °C": 33.0, "400 °C": 33.0}}], "rates": {"100 °C": {"prefactor_THz": 310.0, "log10_of_the_rate_per_second": {"r²SCAN": 3.0, "HSE06": 2.9, "DD-PBE0": 2.9, "HISS": 2.3, "HSE06, relaxed": 3.2}, "range_in_decades": 0.9}, "250 °C": {"prefactor_THz": 320.0, "log10_of_the_rate_per_second": {"r²SCAN": 6.1, "HSE06": 6.0, "DD-PBE0": 6.1, "HISS": 5.5, "HSE06, relaxed": 6.2}, "range_in_decades": 0.7}, "400 °C": {"prefactor_THz": 330.0, "log10_of_the_rate_per_second": {"r²SCAN": 7.8, "HSE06": 7.7, "DD-PBE0": 7.7, "HISS": 7.3, "HSE06, relaxed": 7.9}, "range_in_decades": 0.5}}, "notes": ["Its rates count the other saddle given too, while the barrier and the prefactor beside them are those of r²SCAN's highest alone. A height over it is from single points at both saddles, as the search left them, with spin tested only at a narrow gap. Relaxed HSE06 takes HSE06's."]}]}, {"charge": "0", "start": {"vacant_O_site_in_the_perfect_film": {"its_metals_(and_how_many_O_each_has)": "In at 2.10 Å (5 O), In at 2.13 Å (6 O), Y at 2.23 Å (6 O), In at 2.31 Å (6 O)", "Bader_charge_e": -1.33, "electron's_potential_energy_over_the_mean_at_O_eV": -0.24}, "trapped_electrons": {"of_the_highest_filled_level": "In with 4 O has 20% (and gains 0.69 e), In with 5 O has 13% (and gains 0.41 e)", "closest_of_those_metals": "In–In at 2.87 Å, against 3.10 in the perfect film"}}, "search": "13 relaxations at neighbouring places, 10 NEBs and 12 saddles", "ionising": "It can give electrons to the conduction band. In r²SCAN the lowest such way found has its top 1.13 eV over the start. That is only an upper bound, and has no rate, since the band lies well over its true edge at this k-point.", "hops": [{"hop": "the vacancy moves", "saddles_on_the_way": 1, "film's_change": {"furthest_move": "O by 2.44 Å", "move_over_0.5_Å": "2 O", "bonds_broken": "3 In–O and 1 Y–O", "bonds_made": "3 In–O and 1 Y–O"}, "saddle": {"its_unstable_mode_moves_most": "O", "moving_O's_metals": "In at 2.11 Å (5 O), Y at 2.24 Å (5 O), In at 2.43 Å (5 O), In at 2.50 Å (6 O)", "atoms_within_3.5_Å_of_the_moving_O_xyz": "O 0.00 0.00 0.00; In 2.07 0.19 0.36; Y -1.56 -1.41 0.75; In -0.42 1.69 1.69; In -1.56 1.51 -1.23; O -2.68 0.30 0.06; In 0.47 -0.71 -2.73; O 1.52 2.32 0.86; O 1.96 -1.61 -1.71; O -1.39 0.12 -2.79; O 0.17 2.60 -1.98; O -1.34 2.99 0.30; O -1.93 -2.57 -1.16; O 3.06 1.20 -1.19", "imaginary_wavenumber_cm⁻¹": 111}, "end": {"trapped_electrons": {"of_the_highest_filled_level": "In with 4 O has 23% (and gains 0.76 e), In with 5 O has 9% (and gains 0.26 e)", "closest_of_those_metals": "In–In at 3.10 Å, against 3.62 in the perfect film"}, "metals_about_the_emptied_site": "In3Y"}, "end_over_the_start_eV": {"r²SCAN": -0.87, "HSE06": -0.97, "DD-PBE0": -0.97, "HISS": -1.1, "HSE06, relaxed": -1.03}, "barrier_eV": {"r²SCAN": 0.49, "HSE06": 0.59, "DD-PBE0": 0.61, "HISS": 0.7, "HSE06, relaxed": 0.51}, "barrier's_range_across_methods": {"eV": 0.2, "percent_of_their_mean": 35}, "zero-point_change_eV": -0.03, "rates": {"100 °C": {"prefactor_THz": 64.0, "log10_of_the_rate_per_second": {"DD-PBE0": 5.6, "HISS": 4.4, "HSE06, relaxed": 6.9}, "range_in_decades": 2.5}, "250 °C": {"prefactor_THz": 60.0, "log10_of_the_rate_per_second": {"DD-PBE0": 7.9, "HISS": 7.0, "HSE06, relaxed": 8.8}, "range_in_decades": 1.8}, "400 °C": {"prefactor_THz": 59.0, "log10_of_the_rate_per_second": {"DD-PBE0": 9.2, "HISS": 8.5, "HSE06, relaxed": 9.9}, "range_in_decades": 1.4}}, "notes": ["At the saddle, in r²SCAN and HSE06, the highest filled level lies over the conduction edge or within 0.3 eV of it, so in a larger cell the band may take its electrons."]}], "notes": ["The search went on past any minimum in which its electrons stayed on the same two metals, or in the same lone pair of a Sn, Sb or Ge, and counted that as its own site."]}], "note_on_the_runs": "A run of rough relaxations has up to four, with the time of all and the steps of the longest.", "run_times": ["rough r²SCAN relaxations of a search, in our DFT code, 10 runs (149 atoms): 138 to 2,710 s each on 4 vCPUs (AMD EPYC, AMD EPYC 9755, Intel Xeon).", "rough r²SCAN bands, with their saddles and descents, in our DFT code, 48 runs (149 atoms): 108 to 6,126 s each on 4 vCPUs (AMD EPYC, AMD EPYC 9755, Intel Xeon).", "r²SCAN saddle search and single point, in our DFT code, 5 runs (149 atoms): 286 to 1,153 s each on 8 vCPUs (AMD EPYC, Intel Xeon).", "single points in HSE06, DD-PBE0, HISS, with the search for lower states, in our DFT code, 8 runs (149 atoms): 43 to 106 s each on one H100.", "HSE06 saddle search and single point, in our DFT code, 4 runs (149 atoms): 27 to 59 s each on one H100.", "r²SCAN relaxation and single point, in our DFT code, 4 runs (149 atoms): 220 to 983 s each on 8 vCPUs (AMD EPYC, Intel Xeon).", "HSE06 relaxation and single point, in our DFT code, 4 runs (149 atoms): 22 to 25 s each on one H100.", "the whole cell's rough r²SCAN force constants, by finite differences, in our DFT code, 7 runs (149 atoms): 132 to 149 s each on one H100.", "single points in r²SCAN, HSE06, DD-PBE0, HISS, with the search for lower states, in our DFT code, 2 runs (149 atoms): 42 to 47 s each on one H100."]}